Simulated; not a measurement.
{"property": "segregation of a dopant, solute or vacancy to a planar fault", "host": "Si", "host_structure": "diamond-cubic", "fault": "coherent twin boundary on (1 1 1)", "guest": "Sb on a site of Si, neutral, with its carrier, as in a heavily doped crystal", "series": ["Guests on sites of Si at the coherent twin boundary on (1 1 1) in diamond-cubic Si"], "definition": "A segregation energy is that of the cell with the guest at a site, less that with it at the reference, 8.2 Å from the fault's middle. A negative one means that the fault binds the guest. The record is for this charge alone, which needn't be the stable one. The dopant's carrier stays in the cell, at 1.7×10²⁰ per cm³, so a shallow one stands for a heavily doped crystal, and not for a lone neutral dopant.", "method": "r²SCAN in VASP 6.6.1, with plane waves and PAW, in a fixed periodic cell of 288 sites, in which the faults lie 19 Å apart and the guest 13.3 Å from its images. The learned potential PET-MAD, which knows no charge, relaxed 24 starts, with the guest or its neighbours pushed off each site. r²SCAN relaxed every atom, from each ideal site, shaken and without symmetry. It took the PAW files Si and Sb_GW, and our own optimiser moved the atoms. Any Bader charges are critic2's, on VASP's grid, and any moments are within the PAW spheres. The plane waves had a cutoff of 350 eV, with Gaussian smearing of 0.05 eV, and energies are taken to zero width. It was relaxed on 3×3×1 k-points, and its energy is on 5×5×1. Each final structure was run with and without spin, on the coarser mesh, unless it had closed shells and a gap of over 0.4 eV, and the lower state kept. HSE06 and PBEsol repeated the main sites as single points on r²SCAN's structures, at 350 and 350 eV. The structures were scaled by 0.999 for PBEsol, which brings the pure host to that functional's own volume. HSE06 began from r²SCAN's spin, at the one k-point (¼, ¼, ¼) and with a coarser grid for the orbitals, and its energies add r²SCAN's change from those to its own mesh and grid. There is no spin–orbit coupling, and no vibration or temperature. Neighbours are listed out to 2.87 Å, or to 1.22 times the nearest one's distance if that is more. The clean fault's and the perfect crystal's values are from smaller cells, with their own meshes and cutoffs.", "known_errors": "No segregation energy has been checked against a measurement. Wider or longer cells moved ten guests' energies by 0.003 eV (3%) on average, and at most by 0.019. A search with about three times the starts, and harder shakes, changed one of 32 cases drawn at random by over 0.01 eV: an interstitial H, by 0.08. None of those guests had a lone pair. Any checks and tests that are quoted were made in another program, our DFT code, on like cells. On 33 cases in semiconductors, the two programs' segregation energies differed on average by 0.005 eV (2%) in r²SCAN and 0.004 (2%) in HSE06, and at most by 0.04 of 1.5 eV.", "doubts": ["Some of these results are doubtful; see the notes after them."], "segregation_energy_on_the_site_nearest_the_fault's_middle_eV": {"r2SCAN": -0.049, "HSE06": -0.043, "PBEsol": -0.045}, "agreement": "The methods agree on the sign. They span 0.006, or 13% of their mean size.", "sites": [{"height_ang": -1.19, "segregation_energy_eV": {"r2SCAN": -0.049, "HSE06": -0.043, "PBEsol": -0.045}, "r2SCAN": {"without_the_guest": {"stacking": "hexagonal", "neighbours_ang": "3 Si at 2.356, 1 Si at 2.374"}, "neighbours_ang": "3 Si at 2.562, 1 Si at 2.576", "move_off_the_site_ang": 0.0, "bader_charge_e": -0.4, "segregation_on_the_coarser_mesh_eV": -0.062}}, {"height_ang": -1.97, "segregation_energy_eV": {"r2SCAN": -0.026, "HSE06": -0.025, "PBEsol": -0.022}, "r2SCAN": {"without_the_guest": {"stacking": "cubic", "neighbours_ang": "4 Si at 2.356"}, "neighbours_ang": "4 Si at 2.563", "move_off_the_site_ang": 0.0, "bader_charge_e": -0.4, "segregation_on_the_coarser_mesh_eV": -0.026}}, {"height_ang": -4.33, "segregation_energy_eV": {"r2SCAN": 0.008}, "r2SCAN": {"without_the_guest": {"stacking": "cubic", "neighbours_ang": "4 Si at 2.355"}, "neighbours_ang": "4 Si at 2.559", "move_off_the_site_ang": 0.0, "bader_charge_e": -0.4, "segregation_on_the_coarser_mesh_eV": 0.0}}, {"height_ang": -5.11, "segregation_energy_eV": {"r2SCAN": 0.0}, "r2SCAN": {"without_the_guest": {"stacking": "cubic", "neighbours_ang": "4 Si at 2.355"}, "neighbours_ang": "4 Si at 2.561", "move_off_the_site_ang": 0.0, "bader_charge_e": -0.4, "segregation_on_the_coarser_mesh_eV": -0.004}}, {"height_ang": -7.47, "segregation_energy_eV": {"r2SCAN": 0.002}, "r2SCAN": {"without_the_guest": {"stacking": "cubic", "neighbours_ang": "4 Si at 2.355"}, "neighbours_ang": "4 Si at 2.560", "move_off_the_site_ang": 0.0, "bader_charge_e": -0.4, "segregation_on_the_coarser_mesh_eV": 0.0}}, {"height_ang": 8.25, "role": "the reference", "stands_at_eV": 0.0, "r2SCAN": {"without_the_guest": {"stacking": "cubic", "neighbours_ang": "4 Si at 2.355"}, "neighbours_ang": "4 Si at 2.561", "move_off_the_site_ang": 0.0, "bader_charge_e": -0.4}}], "relaxation_volume_at_the_reference_from_the_cell's_pressure_r2SCAN_ang3": 9.6, "clean_fault_r2SCAN": {"energy_mJ_per_m2": 19.0, "expansion_along_the_normal_ang": 0.017, "volume_for_each_site_ang3": 20.14}, "perfect_crystal_r2SCAN": {"space_group": "Fd-3m (227)", "unstrained_cell_to_which_the_indices_refer": {"a_ang": 5.44, "b_ang": 5.44, "c_ang": 5.44, "alpha": 90.0, "beta": 90.0, "gamma": 90.0}, "bulk_modulus_at_fixed_shape_and_sites_GPa": 98, "unstrained_gap_on_its_own_denser_mesh_eV": 0.78}, "structures_r2SCAN": {"about": "The atoms are those nearest the guest, in Å from it, with z along the fault's normal.", "cell_ang": [[11.54, -6.663, 0.0], [0.0, 13.325, 0.0], [0.0, 0.0, 37.723]], "at_a_height_of_-1.19_ang": ["Sb 0.000 0.000 0.000", "Si 2.092 1.208 -0.852", "Si 0.000 -2.416 -0.852", "Si -2.092 1.208 -0.852", "Si 0.000 0.000 2.576", "Si 1.940 3.379 0.008", "Si 3.896 -0.009 0.008", "Si -1.956 -3.369 0.008", "Si 1.956 -3.369 0.007", "Si -3.896 -0.009 0.008", "Si -1.940 3.379 0.008", "Si 1.939 1.120 -3.190", "Si 0.000 -2.238 -3.190", "Si -1.939 1.119 -3.190", "Si 0.000 -2.260 3.193", "Si -1.957 1.129 3.192", "Si 1.957 1.130 3.193"], "at_the_reference": ["Sb 0.000 0.000 0.000", "Si 2.091 1.207 -0.851", "Si -2.091 1.207 -0.851", "Si 0.000 -2.415 -0.851", "Si 0.000 0.000 2.563", "Si 1.938 3.378 0.010", "Si -1.956 -3.368 0.010", "Si 1.956 -3.367 0.010", "Si -3.894 -0.010 0.010", "Si -1.938 3.377 0.010", "Si 3.895 -0.010 0.010", "Si 1.939 1.119 -3.188", "Si 0.000 -2.240 -3.188", "Si -1.940 1.120 -3.189", "Si -1.957 -1.130 3.178", "Si 0.000 2.260 3.177", "Si 1.957 -1.130 3.178"]}, "notes_on_the_results": {"doubts": ["In HSE06 a structure had a closed gap at its one k-point."]}, "run_times": ["r²SCAN relaxation of the perfect crystal, in VASP (2 atoms): 40 s on 16 vCPUs (AMD EPYC).", "r²SCAN relaxation of a fault, with single points of it and of the perfect crystal, in VASP (24 atoms): 175 s on 32 vCPUs (Intel Xeon).", "a search of a guest's sites and forms on the learned potential PET-MAD (288 atoms): 95 s on 16 vCPUs (Intel Xeon).", "r²SCAN runs of the wide cell without a guest, in VASP, 2 runs (288 atoms): 2,626 to 7,131 s each on 32 vCPUs (AMD EPYC).", "r²SCAN relaxation and single point of a guest at one site, in VASP, 6 runs (288 atoms): 14,379 to 19,772 s each on 32 vCPUs (AMD EPYC, Intel Xeon).", "HSE06 single points on r²SCAN's structures, in VASP, 3 runs (288 atoms): 4,008 to 4,664 s each on 32 vCPUs (AMD EPYC).", "PBEsol search for the perfect crystal's volume, in VASP (2 atoms): 10 s on 16 vCPUs (Intel Xeon).", "PBEsol single points on r²SCAN's structures, in VASP, 3 runs (288 atoms): 5,891 to 8,393 s each on 32 vCPUs (AMD EPYC)."]}